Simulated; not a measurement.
{"property": "local vibrational modes of a defect", "host": "zinc-blende InP", "formula": "InP", "defect": "P on a site of In", "symbol": "P_In", "charge": "0", "space_group_of_the_host": "F-43m", "series": ["Local modes of an atom on a site of In in zinc-blende InP", "Local modes of P_In in zinc-blende InP, by charge", "Local modes of P_In(0) across hosts"], "method": "Every value is calculated by DFT, and not measured, in the plane-wave PAW program VASP 6.6.1, and is in the meta-GGA r²SCAN unless it's under another method's name. The cell has 64 sites, on the lattice of r²SCAN in our DFT code, with a shifted 2×2×2 k-mesh, a cutoff of 500 eV and the PAW files In_d and P_GW. Each run began with a rough one in PBEsol. The form and spin that it starts from were the lowest at this charge in HSE06, in a search of many sites, shapes and spins in our DFT code, on an earlier build, in which this charge is stable for some Fermi levels. That leaves out states whose carrier spreads into the host's bands. Such a search misses a lower form in about 4% of cases. r²SCAN relaxed that start, and moved the light atom (P#1) by ±0.02 Å along three axes. The other force constants began as the perfect supercell's in r²SCAN, with guessed springs for new bonds. Those that a local mode needs were then calculated, by further moves along it, until at least 95% of it lay along calculated moves. That analysis is by our own code. To compare methods, r²SCAN, the screened hybrid HSE06 and the GGAs PBEsol and RPBE were each set to relax the defect in a cell of 64 sites with one k-point, and to move it there along the highest of those modes, up to three (only the highest of a degenerate set), allowing for a small change in their shape. All keep that one lattice. Each method's own would change its values. There is no dispersion term, spin–orbit coupling, temperature or zero-point expansion of the lattice.", "lab_check": "For modes of heavier atoms, r²SCAN passed a check against 45 measured lines in semiconductors, with none in an oxide. It found no mode for one. Its harmonic values of the rest were 2.0% off on average and 9% at worst, and its changes between defects in one host were 8% off, with the right sign in 269 of the 270 that were over 3%. HSE06 was about 2% off, and PBEsol and RPBE 3 to 4% too low. Over both H and heavier atoms, 45 isotope shifts were 4.6% off. Most of the measured lines were read in abstracts, reviews and tables, and no mode in a gap of the host's bands was among them.", "known_error": "No larger cell was tried in this host. In silicon, a cell of this size with this k-mesh mostly gave wavenumbers up to 3% lower than one of 216 sites, and another structure for H beside Pt or Ag. Harder PAW files at 950 eV changed 115 defects' modes by 0.5% on average and 7% at most. Moving every atom changed three defects' by at most 0.2%. A mode near a band's edge can count as local in one cell and not in another, and one can be missed if it's weakly localised, above all in a gap, or if it lies mostly on a displaced neighbour. Under 1,000 cm⁻¹ HSE06's values, which come from its forces, are now and then rough. ", "definitions": "A local mode here lies outside the perfect crystal's phonon bands (over 1% above their top, or in a gap and 2.5% clear of them), and has at least 30% of its kinetic energy on the light atoms and their neighbours. The defect's other atoms may have modes of their own, which are given apart, and only where they were calculated and lie over 2% above the bands. The point group is that of the atoms within about 3 Å of the defect, to 0.05 Å. Modes that it makes degenerate are given as one, at their mean, since the cell's shape and its k-points can split them, and can lower the point group too. Wavenumbers are harmonic unless they're called anharmonic, and are for each element's commonest isotope. Whether a mode shows in infrared absorption or Raman scattering isn't calculated. A light atom's force constants and own wavenumbers are with every other atom held, along its three principal axes, and aren't lines of a spectrum. Its quartiles are those of the wavenumbers among which its kinetic energy along that axis is shared once all atoms move. Inside the host's bands these are rough, since they rest mostly on the perfect crystal's force constants, and are no sharp lines. A small v is a vacancy.", "structure_in_r²SCAN": {"shape": "One P lies between the sites, with 3 P at 2.26 Å. A 4-fold site of In is empty, 1.32 Å from the P.", "point_group": "C3v", "atoms_Å": {"P#1": "0.000 0.000 0.000", "P#2": "-2.074 -0.637 0.637", "P#3": "0.638 2.074 0.637", "P#4": "0.637 -0.638 -2.074", "P#5": "-2.095 2.094 -2.094"}, "largest_force_left_eV/Å": 0.004}, "electrons_in_r²SCAN": {"net_spin_μB": 0, "least_gap_within_one_spin_at_the_k_point_eV": 1.41, "energies_of_other_net_spins_above_it_unrelaxed_with_64_sites_and_one_k_point_eV": {"2 μB": 1.37}}, "top_of_the_host's_phonon_bands_in_r²SCAN": "341 cm⁻¹, from the force constants of a perfect cell of 216 sites. Those lack the long-range field of the longest longitudinal optical waves, which may lie higher, or in a gap. Without that field a gap among the optical bands can also close, and a mode in it then isn't listed.", "local_modes": [{"r²SCAN_wavenumber_cm⁻¹": 394, "degeneracy": 2, "split_in_this_cell_into_cm⁻¹": [394, 394], "lies": "15% above the host's phonon bands", "shares_of_its_kinetic_energy": {"P#1": 0.53, "P#3": 0.15, "P#4": 0.14, "P#2": 0.14}, "by_method_with_64_sites_and_one_k_point_cm⁻¹": {"r²SCAN": 394, "HSE06": 413, "PBEsol": 384, "RPBE": 393}, "methods'_range_as_%_of_their_mean": 7.2}, {"r²SCAN_wavenumber_cm⁻¹": 279, "degeneracy": 2, "split_in_this_cell_into_cm⁻¹": [279, 279], "lies": "in the gap between the host's phonon bands, from 179 to 295 cm⁻¹", "motion": "It's mostly a motion of other atoms, with under a tenth of its kinetic energy on P#1.", "shares_of_its_kinetic_energy": {"P#3": 0.27, "P#4": 0.25, "P#2": 0.17}, "by_method_with_64_sites_and_one_k_point_cm⁻¹": {"r²SCAN": 279, "HSE06": 282, "PBEsol": 276, "RPBE": 283}, "methods'_range_as_%_of_their_mean": 2.3}, {"r²SCAN_wavenumber_cm⁻¹": 274, "degeneracy": 1, "lies": "in the gap between the host's phonon bands, from 179 to 295 cm⁻¹", "motion": "It's mostly a motion of other atoms, with under a tenth of its kinetic energy on P#1.", "shares_of_its_kinetic_energy": {"P#2": 0.43, "P#4": 0.23, "P#3": 0.21}, "moves_for_a_longest_of_1": {"P#2": "-0.01 0.66 0.75", "P#3": "0.58 -0.07 -0.37", "P#4": "-0.47 -0.55 -0.10"}, "by_method_with_64_sites_and_one_k_point_cm⁻¹": {"r²SCAN": 274, "HSE06": 278, "PBEsol": 269, "RPBE": 274}, "methods'_range_as_%_of_their_mean": 3.5}, {"r²SCAN_wavenumber_cm⁻¹": 267, "degeneracy": 2, "split_in_this_cell_into_cm⁻¹": [267, 267], "lies": "in the gap between the host's phonon bands, from 179 to 295 cm⁻¹", "motion": "It's mostly a motion of other atoms, with under a tenth of its kinetic energy on P#1.", "shares_of_its_kinetic_energy": {"P#4": 0.3, "P#2": 0.28, "P#3": 0.17, "P#1": 0.05}}, {"r²SCAN_wavenumber_cm⁻¹": 266, "degeneracy": 1, "lies": "in the gap between the host's phonon bands, from 179 to 295 cm⁻¹", "motion": "It's mostly a motion of other atoms, with under a tenth of its kinetic energy on P#1.", "shares_of_its_kinetic_energy": {"P#3": 0.41, "P#2": 0.19, "P#4": 0.12, "P#5": 0.09}, "moves_for_a_longest_of_1": {"P#1": "-0.02 -0.09 -0.05", "P#2": "-0.07 -0.56 0.40", "P#3": "0.63 -0.08 0.77", "P#4": "0.45 -0.28 -0.12", "P#5": "-0.27 0.28 -0.25"}, "changes_of_bonds_with_those_moves": {"P#1–P#4": 0.25, "P#1–P#3": 0.42, "P#1–P#2": 0.3}}, {"r²SCAN_wavenumber_cm⁻¹": 211, "degeneracy": 1, "lies": "in the gap between the host's phonon bands, from 179 to 295 cm⁻¹", "shares_of_its_kinetic_energy": {"P#1": 0.75, "P#3": 0.04, "P#2": 0.04, "P#4": 0.03}, "moves_for_a_longest_of_1": {"P#1": "-0.58 0.59 -0.57", "P#2": "-0.22 -0.02 0.03", "P#3": "0.03 0.22 0.02", "P#4": "0.03 -0.03 -0.21"}, "direction_of_P#1's_move": "1° from a ⟨111⟩ direction"}], "light_atoms_in_r²SCAN": [{"atom": "P#1", "neighbours_Å": {"P#4": 2.261, "P#3": 2.262, "P#2": 2.262}, "principal_axes": [{"axis": "0.62 -0.14 -0.77", "force_constant_eV/Å²": 11.2, "own_wavenumber_cm⁻¹": 314, "quartiles_cm⁻¹": [180, 390, 390]}, {"axis": "-0.53 -0.80 -0.28", "force_constant_eV/Å²": 11.2, "own_wavenumber_cm⁻¹": 314, "quartiles_cm⁻¹": [180, 390, 390]}, {"axis": "0.58 -0.58 0.58", "force_constant_eV/Å²": 5.76, "own_wavenumber_cm⁻¹": 225, "quartiles_cm⁻¹": [210, 210, 210]}]}], "bonds_by_method_with_64_sites_and_one_k_point_Å": {"mean from P#1 to P#4, P#3 and P#2": {"r²SCAN": 2.26, "HSE06": 2.258, "PBEsol": 2.271, "RPBE": 2.265}}, "host_crystal": {"primitive_cell_Å": ["2.9534 -2.9534 0.0000", "-2.9534 0.0000 -2.9533", "2.9534 2.9534 0.0000"], "supercell_matrices": {"64 sites": [[-2, -4, -2], [-2, 0, 2], [-2, 0, -2]]}}, "run_times": ["r²SCAN relaxation, force constants and local modes, in VASP, in the small cell, on a 2×2×2 k-mesh (64 atoms): 9,393 s on 32 vCPUs (Intel Xeon).", "r²SCAN relaxation and displacements, in VASP, in the small cell (64 atoms): 987 s on 16 vCPUs (Intel Xeon).", "HSE06 relaxation and displacements, in VASP, in the small cell (64 atoms): 2,404 s on 32 vCPUs (AMD EPYC).", "PBEsol relaxation and displacements, in VASP, in the small cell (64 atoms): 464 s on 16 vCPUs (AMD EPYC).", "RPBE relaxation and displacements, in VASP, in the small cell (64 atoms): 425 s on 16 vCPUs (AMD EPYC).", "r²SCAN single point at another spin, in VASP, in the small cell (64 atoms): 285 s on 16 vCPUs (Intel Xeon)."]}